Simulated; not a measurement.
{"formula": "CaHg4F10", "space_group": "I4/m", "property": "orbital make-up of the electronic states", "method": {"name": "r²SCAN, with Löwdin's projections of the states", "program": "our DFT code", "known_error": "In our tests on 61 crystals, our DFT code and VASP agreed within 0.05 eV on a centre and 1 point on a share nine times in ten, but another choice of orbitals often changes a share by 10 to 60% of itself, and typically moves a centre by 0.1 eV, or by 0.3 for an early metal's d and 0.7 for a metal's p."}, "notes": ["Our DFT code projects the states on free atoms' orbitals, made orthogonal by Löwdin's method, and our own script averages over energy, so counts and shares are approximate.", "A shell's centre is the mean energy of the middle 80% of its filled states, over all its element's atoms, and its marks are the means around their 10% and 90% points. Its count includes its share of the bonds, so a formally empty shell has one too.", "What a shell has below the lowest energy that is counted, as in the 2s bands of N, O and F, is left out, so its count can be short.", "Energies are from the valence-band top, and states are counted down to −12 eV, or −17 for Hg 5d. A shell may have gaps between its marks, so its centre is a mean and needn't be a level. Weight in a distant band can pull a mark far out, and the centre too.", "The shares of the highest filled and the lowest empty state are means over any states that are degenerate with them. Those within 0.3 eV can differ, since a flatter band nearby can outweigh that state.", "The empty d shell of Ca is projected on for the shares, and not for the counts.", "The d shell of Ca is wide enough to take in part of the neighbours' states, so its weight in the filled states can be too high.", "These states are calculated without spin–orbit coupling, which would split Hg 5d.", "The remaining notes are on the crystal's structure and ground state.", "The gap of a halide in r²SCAN is typically 25 to 35% too narrow, by our tests.", "With spin–orbit coupling a gap in r²SCAN is usually too narrow, so it needn't be nearer the real one than the gap without."], "caution": "Some of these results are doubtful; see the notes after them.", "structure": {"cell": {"a": 8.741, "c": 5.529}, "sites": [["Ca", "2a", 0, 0, 0], ["Hg", "8h", 0.2006, 0.3997, 0], ["F", "4d", 0, 0.5, 0.25], ["F", "16i", 0.0988, 0.197, 0.2464]], "relaxed_in": "r²SCAN", "starting_structure": "a guess, made by putting other elements into another crystal's structure, and relaxing or resizing it with learned potentials"}, "values": {"filled_shells": {"Hg 5d": {"electrons_per_atom": 9.9, "centre_eV": -3.25, "lower_mark_eV": -4.6, "upper_mark_eV": -0.6}, "F 2p": {"electrons_per_atom": 5.7, "centre_eV": -2.04, "lower_mark_eV": -4.3, "upper_mark_eV": -0.3}}, "shares_within_0.3_eV_of_the_valence_band_top_percent": {"F 2p": 69, "Hg 5d": 30, "the rest": 1}, "shares_within_0.3_eV_of_the_conduction_band_bottom_percent": {"F 2p": 10, "the rest": 90}, "shares_of_the_highest_filled_state_percent": {"F 2p": 66, "Hg 5d": 33}, "shares_of_the_lowest_empty_state_percent": {"F 2p": 6, "the rest": 94}}, "ground_state": {"method": "r²SCAN", "program": "our DFT code", "energy_above_hull_meV_per_atom": 0, "magnetic_order": "none"}, "notes_on_the_results": {"notes": ["The rest of the states lies in shells that aren't named, such as most elements' outer s, or in no orbital, as between the atoms. At the conduction-band bottom it is so large that the named shells are a poor description. Most metals' empty p shells aren't projected on, so their neighbours' counts and shares take in part of that weight."]}, "run_times": {"this_property": ["Our DFT code, r²SCAN single point with density of states, 2 runs (15 atoms, 6×6×6 k-mesh, 12×12×12 k-mesh for the density of states): 27 to 54 s each on 16 vCPUs (Intel Xeon).", "Of these, the runs added for the analysis of the shells (methods run: r²SCAN) used 7.2 vCPU-minutes.", "Of these, the runs added for the analysis of the band edges (methods run: r²SCAN) used 14 vCPU-minutes.", "A calculation may also rest on runs that weren't added for it."]}}